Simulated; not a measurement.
{"series": "Wet etching by HF with H₃O⁺, with 3 further water molecules: Ge(SiH₃)–SiH₃, with H or OH on the centre", "what_changes": "the number of OH groups on the centre", "about": "These values are gathered from the members' own records, and the series may have further members that aren't given here. A pair of members is compared in the methods that have both. The methods disagree on it if two put it in opposite orders, each by more than any stated margin, and it's otherwise too close to tell if one is within that margin. Signs are counted likewise. A percentage is null where the mean size is within the margin. Agreement between methods doesn't show that they're right.", "quantities": [{"quantity": "the free-energy barrier at 25 °C, in kJ/mol, as the largest rise from the separate reactants, their complex or an intermediate", "methods_and_checks": ["Each cluster is a free molecule, whose name gives the bond that breaks after a dash, or as atoms 1 and 2 of its SMILES, and one step's rate isn't a film's etch rate. The functionals' values are def2-TZVPD single points by PySCF 2.15.1, in SMD water unless another continuum is named, on B3LYP-D4's structures, which a learned potential proposed, and with B3LYP-D4's vibrations. Any CCSD(T) is Psi4 1.11's DLPNO, with MP2's correction to the basis limit and ωB97M-V's solvation. The separate reactants are the cluster alone, and the etchant with its waters, each at 1 mol/L but for water, which is pure. Every method's barrier is along the path whose top is the lowest found by ωB97M-V, though it may start from a minimum beside that path, and every method's highest free energy is on that same path, which needn't be the lowest by the other methods. These calculations missed their check against measurements. ωB97M-V's barriers are 13 kJ/mol (17%) off on average for molecules in water, and order 49 of 53 clearly different pairs rightly, but its differences are about as far off as the measured ones are large. Against films' etch rates it's 27 kJ/mol (30%) off for Si, Ge and their compounds, and 44 (54%) too low for metals' oxides. It orders only 24 of 35 clear pairs of films rightly, and wrongly makes nitride faster than silica in dilute HF, and Ge slower than Si in H₂O₂.", "The etchant's parts start together, and the cost of bringing them together from a dilute bath is left out."], "members": [{"member": "GeH₂(SiH₃)–SiH₃", "note": "Dissociative. Its zero leaves out the coming together of HF and H₃O⁺ from a dilute bath, whose free energy is +21 kJ/mol by ωB97M-V at 1 mol/L, from three waters round each.", "ωB97M-V": 187.1, "PBE0-D3(BJ)": 186.0, "r²SCAN-D4": 178.3, "LC-ωPBE-D3(BJ)": 190.8, "ωB97M-V in C-PCM": 190.4}, {"member": "GeH(SiH₃)(OH)–SiH₃", "note": "Direct. Its zero leaves out the coming together of HF and H₃O⁺ from a dilute bath, whose free energy is +21 kJ/mol by ωB97M-V at 1 mol/L, from three waters round each.", "ωB97M-V": 152.8, "PBE0-D3(BJ)": 153.8, "r²SCAN-D4": 152.3, "LC-ωPBE-D3(BJ)": 164.2, "ωB97M-V in C-PCM": 168.3}, {"member": "Ge(SiH₃)(OH)₂–SiH₃", "note": "Associative. Its zero leaves out the coming together of HF and H₃O⁺ from a dilute bath, whose free energy is +21 kJ/mol by ωB97M-V at 1 mol/L, from three waters round each.", "ωB97M-V": 161.9, "PBE0-D3(BJ)": 158.2, "r²SCAN-D4": 157.3, "LC-ωPBE-D3(BJ)": 175.1, "ωB97M-V in C-PCM": 185.8}], "agreement": {"margin": 4.0, "all methods": {"on_each_member's_sign": {"agree": 3, "disagree": 0}, "on_each_pair's_order": {"agree": 3, "disagree": 0}}, "PBE0-D3(BJ) against ωB97M-V": {"on_each_member's_sign": {"agree": 3, "disagree": 0}, "on_each_pair's_order": {"agree": 3, "disagree": 0}, "mean_difference": -1.27, "mean_absolute_difference_as_percent_of_the_mean_size": 1.2, "mean_absolute_difference_in_changes_between_members_as_percent_of_their_mean_size": 13.7}, "r²SCAN-D4 against ωB97M-V": {"on_each_member's_sign": {"agree": 3, "disagree": 0}, "on_each_pair's_order": {"agree": 3, "disagree": 0}, "mean_difference": -4.63, "mean_absolute_difference_as_percent_of_the_mean_size": 2.8, "mean_absolute_difference_in_changes_between_members_as_percent_of_their_mean_size": 24.2}, "LC-ωPBE-D3(BJ) against ωB97M-V": {"on_each_member's_sign": {"agree": 3, "disagree": 0}, "on_each_pair's_order": {"agree": 3, "disagree": 0}, "mean_difference": 9.43, "mean_absolute_difference_as_percent_of_the_mean_size": 5.6, "mean_absolute_difference_in_changes_between_members_as_percent_of_their_mean_size": 27.7}, "ωB97M-V in C-PCM against ωB97M-V": {"on_each_member's_sign": {"agree": 3, "disagree": 0}, "on_each_pair's_order": {"agree": 3, "disagree": 0}, "mean_difference": 14.2, "mean_absolute_difference_as_percent_of_the_mean_size": 8.5, "mean_absolute_difference_in_changes_between_members_as_percent_of_their_mean_size": 60.1}}}, {"quantity": "the path's highest free energy above the separate reactants at 25 °C, in kJ/mol", "methods_and_checks": ["Each cluster is a free molecule, whose name gives the bond that breaks after a dash, or as atoms 1 and 2 of its SMILES, and one step's rate isn't a film's etch rate. The functionals' values are def2-TZVPD single points by PySCF 2.15.1, in SMD water unless another continuum is named, on B3LYP-D4's structures, which a learned potential proposed, and with B3LYP-D4's vibrations. Any CCSD(T) is Psi4 1.11's DLPNO, with MP2's correction to the basis limit and ωB97M-V's solvation. The separate reactants are the cluster alone, and the etchant with its waters, each at 1 mol/L but for water, which is pure. Every method's barrier is along the path whose top is the lowest found by ωB97M-V, though it may start from a minimum beside that path, and every method's highest free energy is on that same path, which needn't be the lowest by the other methods. These calculations missed their check against measurements. ωB97M-V's barriers are 13 kJ/mol (17%) off on average for molecules in water, and order 49 of 53 clearly different pairs rightly, but its differences are about as far off as the measured ones are large. Against films' etch rates it's 27 kJ/mol (30%) off for Si, Ge and their compounds, and 44 (54%) too low for metals' oxides. It orders only 24 of 35 clear pairs of films rightly, and wrongly makes nitride faster than silica in dilute HF, and Ge slower than Si in H₂O₂.", "The etchant's parts start together, and the cost of bringing them together from a dilute bath is left out."], "members": [{"member": "GeH₂(SiH₃)–SiH₃", "ωB97M-V": 187.1, "PBE0-D3(BJ)": 186.0, "r²SCAN-D4": 178.3, "LC-ωPBE-D3(BJ)": 190.8, "ωB97M-V in C-PCM": 190.4}, {"member": "GeH(SiH₃)(OH)–SiH₃", "ωB97M-V": 152.8, "PBE0-D3(BJ)": 153.8, "r²SCAN-D4": 152.3, "LC-ωPBE-D3(BJ)": 164.2, "ωB97M-V in C-PCM": 168.3}, {"member": "Ge(SiH₃)(OH)₂–SiH₃", "ωB97M-V": 159.0, "PBE0-D3(BJ)": 158.2, "r²SCAN-D4": 157.3, "LC-ωPBE-D3(BJ)": 175.1, "ωB97M-V in C-PCM": 177.2}], "agreement": {"margin": 4.0, "all methods": {"on_each_member's_sign": {"agree": 3, "disagree": 0}, "on_each_pair's_order": {"agree": 3, "disagree": 0}}, "PBE0-D3(BJ) against ωB97M-V": {"on_each_member's_sign": {"agree": 3, "disagree": 0}, "on_each_pair's_order": {"agree": 3, "disagree": 0}, "mean_difference": -0.3, "mean_absolute_difference_as_percent_of_the_mean_size": 0.6, "mean_absolute_difference_in_changes_between_members_as_percent_of_their_mean_size": 6.1}, "r²SCAN-D4 against ωB97M-V": {"on_each_member's_sign": {"agree": 3, "disagree": 0}, "on_each_pair's_order": {"agree": 3, "disagree": 0}, "mean_difference": -3.67, "mean_absolute_difference_as_percent_of_the_mean_size": 2.2, "mean_absolute_difference_in_changes_between_members_as_percent_of_their_mean_size": 24.2}, "LC-ωPBE-D3(BJ) against ωB97M-V": {"on_each_member's_sign": {"agree": 3, "disagree": 0}, "on_each_pair's_order": {"agree": 3, "disagree": 0}, "mean_difference": 10.4, "mean_absolute_difference_as_percent_of_the_mean_size": 6.3, "mean_absolute_difference_in_changes_between_members_as_percent_of_their_mean_size": 36.2}, "ωB97M-V in C-PCM against ωB97M-V": {"on_each_member's_sign": {"agree": 3, "disagree": 0}, "on_each_pair's_order": {"agree": 3, "disagree": 0}, "mean_difference": 12.3, "mean_absolute_difference_as_percent_of_the_mean_size": 7.4, "mean_absolute_difference_in_changes_between_members_as_percent_of_their_mean_size": 43.4}}}]}